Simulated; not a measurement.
{"formula": "Y5Br8", "space_group": "C2/m", "property": "plasma frequency and Fermi velocity", "method": {"name": "r²SCAN+rVV10", "program": "The DFT code and BoltzTraP2 26.3.1", "known_error": "In our tests on 28 metals, its plasma frequencies missed the measured ones by 13% in the median and were mostly too high, most of all in the magnets Fe and FeSn, at 1.7 and 2.6 times the measured."}, "notes": ["BoltzTraP2 interpolated the bands from 414 irreducible k-points. The sums over the Fermi surface are at 300 K, without spin–orbit coupling. The plasma frequency is Drude's, unscreened. All electrons are taken to have one mean free path λ, which isn't calculated. Correlations that make electrons heavier are left out."], "caution": "Some of these results are doubtful; see the notes after them.", "values": {"plasma_frequency_eV": 1.3, "rms_fermi_velocity_1e5_m_per_s": 2.91, "resistivity_times_mean_free_path_1e-16_ohm_m2": 93.0, "lowest_plasma_frequency_eV": 0.32, "highest_plasma_frequency_eV": 2.17, "resistivity_times_mean_free_path_along_best_axis_1e-16_ohm_m2": 36.2, "resistivity_times_mean_free_path_along_worst_axis_1e-16_ohm_m2": 901}, "structure": {"cell": {"a": 20.41, "b": 3.901, "c": 14.767, "beta": 136.01}, "sites": [["Y", "2a", 0, 0, 0], ["Y", "4i", 0.125, 0, 0.6338], ["Y", "4i", 0.4871, 0, 0.6518], ["Br", "4i", 0.0353, 0, 0.2247], ["Br", "4i", 0.2974, 0, 0.4173], ["Br", "4i", 0.318, 0, 0.1708], ["Br", "4i", 0.3584, 0, 0.8846]], "relaxed_in": "r²SCAN+rVV10", "starting_structure": "a guess, made by putting other elements into another crystal's structure, and relaxing or resizing it with learned potentials"}, "ground_state": {"method": "r²SCAN+rVV10", "program": "dft", "energy_above_hull_meV_per_atom": 54, "magnetic_order": "none"}, "notes_on_the_results": {"notes": ["The plasma frequency is 2.17 eV along b, 0.55 at 8° from c and 0.32 at 8° from the normal to the bc plane, with a root mean square of 1.30. On their own k-mesh, these sums have 0.24 states per eV and atom at the Fermi level.", "The resistivity times λ is 36.2 × 10⁻¹⁶ Ω m² along b, 284 at 5° from c and 901 at 5° from the normal to the bc plane, with a harmonic mean of 93.0.", "Its free electrons move almost only along one direction. Such a metal often opens a gap by a Peierls distortion, which needs a larger cell or less symmetry than the relaxation allows.", "The remaining notes are on the crystal's structure and ground state.", "The crystal's relaxation moved far from the starting structure.", "The crystal's strongest bonds, judged by their lengths, formed layers before its relaxation, and now form a three-dimensional network.", "Started from a learned potential's guess instead, DFT relaxes the crystal into another form, with space group C2/m and 30.77 Å³ per atom, which is 5 meV per atom lower, and which the energy above the hull doesn't count."]}, "run_times": {"this_property": ["r²SCAN+rVV10 single point with band energies, 5 runs (13 atoms, 120 k-points): from 12 s (bands at 60 k-points) to 49 s (bands at 320 k-points) on 16 vCPUs, summing to 2.4 min.", "BoltzTraP2, band interpolation and Boltzmann transport, 3 runs (13 atoms, 4 bands): from 2 s (157 irreducible k-points) to 3 s (60 irreducible k-points) on 4 vCPUs (AMD EPYC), summing to 7 s.", "Together these used 38 vCPU-minutes."]}}